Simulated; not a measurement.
{"material": "Pnma YScO₃(100) on P4/nmm CaHCl(001)", "family": "junctions of semiconductors and insulators", "design": {"substrate": "CaHCl", "film": "YScO3", "fit": 1}, "method": "One abrupt interface between two stoichiometric slabs in vacuum, at 0 K, with the film strained to the substrate. Indices are on the axes of each space group's standard setting. Each crystal was relaxed beforehand in r²SCAN+rVV10 in VASP. The learned potential PET-MAD ranked its faces and endings, and with D3 chose the arrangement, and but for magnetic metals and some other magnets set the film's thinning and inner displacements and each slab's far face, which DFT holds as they are. r²SCAN+rVV10 in our DFT code (PAW, 480 eV, dipole correction) relaxed up to 6 Å on each side of the interface, and the same atoms of each slab alone, for up to three pairs of endings. The values are those of the pair with the highest work of separation less the cost of its two cuts, which is the potential's less what the bare slabs gain in DFT. Band edges are those of the unstrained bulk crystals in HSE06, plus any spin–orbit shift from r²SCAN in VASP, lined up by the atoms' potentials in each slab's middle, and followed to the interface along any field there.", "check_against_measurements": {"summary": "The valence offsets were compared with published measurements on 103 pairs, whatever face was measured, and the conduction offsets on 40, many of them derived from measured gaps. They were 0.91 and 0.93 eV off (root mean square). Half of the valence offsets were within 0.38 eV, but 19 missed by over 1 eV, and the worst by 3.9 eV. Sorted afterwards, those with a face that is said to be made neutral by a partly filled plane, or with a warning of a field, did no better than predicting no change, and those with a gap of over 6 eV were about 1.2 eV off. The work and the dipole are unchecked. About a fifth of the library was added after this comparison: most of its magnets, ordered alloys and semimetals, every crystal of over 24 atoms, and those with Pr, Nd or a noble gas.", "properties": {"valence offset": {"bar": "missed, with a mean error in a change of 0.92 eV, against a bar of 0.35 and 1.76 for predicting no change", "least_change_taken_as_resolved": "0.95 eV"}, "conduction offset": {"bar": "missed, with a mean error in a change of 0.70 eV, against a bar of 0.35 and 1.42 for predicting no change", "least_change_taken_as_resolved": "0.95 eV"}}}, "warnings": ["Nothing tests how far the two crystals would react in time, or whether this interface could be grown. Other faces, endings or oxygen contents can give very different values."], "substrate": {"formula": "CaHCl", "space_group": "P4/nmm", "lattice_lengths_A": [3.808, 3.808, 6.808], "face": "(001)", "cells_in_the_ending": 1, "outer_planes_before_relaxing": "Cl, Ca at 1.1 Å, H₂ at 2.4 Å", "on_the_relaxed_bare_face": "each element's outermost atom lies at a depth of 0.0 Å for Cl, 1.1 Å for Ca and 2.5 Å for H", "hse06_gap_eV": 4.92, "r2scan_rvv10_gap_without_spin_orbit_coupling_eV": 4.17, "spin_orbit_coupling_included": false, "bare_ionisation_energy_eV": 7.11, "bare_electron_affinity_eV": 2.19}, "film": {"formula": "YScO3", "space_group": "Pnma", "lattice_lengths_A": [5.715, 7.888, 5.417], "face": "(100)", "cells_in_the_ending": 1, "outer_planes_before_relaxing": "O₂, YO at 0.8 Å, Sc₂ at 1.1 Å, YO at 1.4 Å", "on_the_relaxed_bare_face": "each element's outermost atom lies at a depth of 0.0 Å for O, 0.7 Å for Y and 0.8 Å for Sc", "note": "The lattice lengths are the unstrained crystal's, and the bare levels the strained film's.", "hse06_gap_eV": 6.3, "r2scan_rvv10_gap_without_spin_orbit_coupling_eV": 5.03, "spin_orbit_coupling_included": true, "bare_ionisation_energy_eV": 7.06, "bare_electron_affinity_eV": 0.76}, "fit": "2 cells of YScO₃(100) on 6 of CaHCl(001), with [001] along [110], in 87.0 Å² and 248 atoms; the film is strained by +2.4% and −0.6% in the plane and −0.5% along its normal", "values": {"valence_offset_eV": -0.17, "conduction_offset_eV": 1.21, "work_of_separation_J_per_m2": 0.35, "shortest_distance_across_A": 2.57, "interface_dipole_eV": -0.22, "alignment": "straddling (type I), with the lower conduction edge in CaHCl and the higher valence edge in CaHCl"}, "standard_errors": {}, "definitions": {"valence_offset_eV": "The film's valence edge less the substrate's.", "conduction_offset_eV": "The film's conduction edge less the substrate's.", "work_of_separation_J_per_m2": "The energy to part the interface into two relaxed slabs, with the film still strained.", "shortest_distance_across_A": "The shortest distance between an atom of the substrate and one of the film.", "interface_dipole_eV": "How far joining raises the film's levels against the substrate's, from where a common vacuum level puts them."}, "search": ["the learned potential PET-MAD, with D3's dispersion, relaxed 32 placings, and has a work of separation of 0.46 J/m² for this one", "CaHCl ends, before relaxing and in one cell of its face, in Cl, Ca at 1.1 Å, H₂ at 2.4 Å", "YScO₃ ends, before relaxing and in one cell of its face, in O₂, YO at 0.8 Å, Sc₂ at 1.1 Å, YO at 1.4 Å"], "other_endings": [], "bonding": "shortest distance across 2.57 Å (O–Ca, the film's atom first); contacts within 1.17 times their covalent radii and 0.7 Å of both atoms' shortest: O–Ca 2.3 per nm² at 2.57–2.68 Å, Y–Cl 2.3 per nm² at 2.81–3.03 Å, Sc–Cl 2.3 per nm² at 2.86–2.90 Å", "structure": {"cell_A": [[3.808, 3.808, 0.0], [-11.423, 11.423, 0.0], [0.0, 0.0, 53.76]], "symbols": "Cl Ca H H Ca Cl Cl Ca H H Ca Cl Cl Ca H H Ca Cl Cl Ca H H Ca Cl Cl Ca H H Ca Cl Cl Ca H H Ca Cl Cl Ca H H Ca Cl Cl Ca H H Ca Cl Cl Ca H H Ca Cl Cl Ca H H Ca Cl Cl Ca H H Ca Cl Cl Ca H H Ca Cl Cl Ca H H Ca Cl Cl Ca H H Ca Cl Cl Ca H H Ca Cl Cl Ca H H Ca Cl Cl Ca H H Ca Cl Cl Ca H H Ca Cl O O Y O Sc Sc O Y O O O O Y O Sc Sc O Y O O O O Y O Sc Sc O Y O O O O Y O Sc Sc O Y O O O O Y O Sc Sc O Y O O O O Y O Sc Sc O Y O O O O Y O Sc Sc O Y O O O O Y O Sc Sc O Y O O O O Y O Sc Sc O Y O O O O Y O Sc Sc O Y O O O O Y O Sc Sc O Y O O O O Y O Sc Sc O Y O O O O Y O Sc Sc O Y O O O O Y O Sc Sc O Y O O", "substrate_atoms": 108, "positions_from_the_learned_potential_A": [[-5.71, 7.62, 7.29], [-7.61, 9.52, 8.44], [-7.62, 7.62, 9.75], [-5.71, 9.52, 9.75], [-5.71, 7.62, 11.06], [-7.62, 9.52, 12.12], [-5.71, 7.62, 14.16], [-7.62, 9.52, 15.22], [-7.62, 7.62, 16.55], [-5.71, 9.52, 16.55], [-5.71, 7.62, 17.87], [-7.62, 9.52, 18.93], [-5.71, 7.62, 20.97], [-7.59, 9.54, 22.06], [-7.54, 7.65, 23.36], [-5.68, 9.52, 23.36], [-5.68, 7.67, 25.09], [-7.46, 9.62, 25.71], [-5.71, 11.43, 7.29], [-7.61, 13.33, 8.44], [-7.62, 11.42, 9.75], [-9.52, 9.52, 9.75], [-5.71, 11.43, 11.06], [-7.62, 13.33, 12.12], [-5.71, 11.42, 14.16], [-7.62, 13.33, 15.22], [-7.62, 11.42, 16.55], [-9.52, 9.52, 16.55], [-5.71, 11.42, 17.87], [-7.62, 13.33, 18.93], [-5.71, 11.42, 20.97], [-7.6, 13.31, 22.06], [-7.61, 11.44, 23.36], [-9.46, 9.58, 23.37], [-5.66, 11.46, 24.43], [-7.35, 13.16, 25.85], [-1.9, 3.81, 7.29], [-3.81, 5.71, 8.44], [-3.81, 3.81, 9.75], [-1.91, 5.71, 9.75], [-1.91, 3.81, 11.06], [-3.81, 5.71, 12.12], [-1.9, 3.81, 14.16], [-3.81, 5.71, 15.22], [-3.81, 3.81, 16.55], [-1.9, 5.71, 16.55], [-1.9, 3.81, 17.87], [-3.81, 5.71, 18.93], [-1.9, 3.81, 20.97], [-3.88, 5.76, 22.11], [-0.04, 7.52, 23.28], [-1.87, 5.72, 23.28], [-1.93, 3.79, 24.44], [-3.83, 5.63, 25.37], [-1.9, 7.62, 7.29], [-3.81, 9.52, 8.44], [-3.81, 7.62, 9.75], [-5.71, 5.71, 9.75], [-1.91, 7.62, 11.06], [-3.81, 9.52, 12.12], [-1.9, 7.62, 14.16], [-3.81, 9.52, 15.22], [-3.81, 7.62, 16.55], [-5.71, 5.71, 16.55], [-1.9, 7.62, 17.87], [-3.81, 9.52, 18.93], [-1.9, 7.62, 20.97], [-3.81, 9.54, 22.04], [-3.84, 7.69, 23.4], [-1.99, 9.51, 23.36], [-1.94, 7.6, 24.54], [-3.94, 9.78, 25.88], [-9.52, 11.43, 7.29], [0.0, 1.91, 8.44], [-0.0, 0.0, 9.75], [1.9, 1.91, 9.75], [-9.52, 11.43, 11.06], [0.0, 1.9, 12.12], [-9.52, 11.42, 14.16], [0.0, 1.9, 15.22], [0.0, 0.0, 16.55], [1.9, 1.9, 16.55], [-9.52, 11.42, 17.87], [0.0, 1.9, 18.93], [-9.52, 11.42, 20.97], [0.04, 1.82, 22.12], [-7.63, 15.13, 23.35], [-9.45, 13.27, 23.4], [-9.44, 11.41, 25.14], [-0.11, 1.88, 25.35], [1.91, 3.81, 7.29], [0.0, 5.71, 8.44], [-0.0, 3.81, 9.75], [-1.91, 1.91, 9.75], [1.9, 3.81, 11.06], [0.0, 5.71, 12.12], [1.9, 3.81, 14.16], [0.0, 5.71, 15.22], [0.0, 3.81, 16.55], [-1.9, 1.9, 16.55], [1.9, 3.81, 17.87], [0.0, 5.71, 18.93], [1.9, 3.81, 20.97], [-0.02, 5.7, 21.89], [-0.01, 3.85, 23.27], [1.79, 5.68, 23.28], [1.88, 3.77, 24.51], [-0.13, 5.58, 26.01], [-5.01, 9.25, 46.47], [-7.68, 11.91, 46.47], [-3.93, 7.29, 45.79], [-8.36, 8.57, 45.99], [-6.4, 13.21, 45.63], [-3.71, 10.52, 45.63], [-2.44, 8.78, 45.47], [-6.87, 10.06, 45.48], [-5.81, 7.44, 44.52], [-3.77, 5.4, 44.52], [-4.61, 10.22, 43.9], [-6.71, 12.31, 43.89], [-1.97, 9.25, 43.21], [-7.34, 9.58, 43.22], [-8.28, 11.47, 42.86], [-5.46, 8.64, 42.85], [-3.51, 7.7, 42.62], [-5.03, 11.89, 42.48], [-6.17, 7.09, 41.7], [-4.12, 5.05, 41.7], [-5.09, 9.79, 41.12], [-7.15, 11.85, 41.12], [-4.07, 7.14, 40.37], [-8.25, 8.67, 40.33], [-6.37, 13.41, 40.01], [-3.51, 10.56, 40.01], [-2.58, 8.64, 39.69], [-6.76, 10.17, 39.66], [-5.74, 7.52, 38.9], [-3.68, 5.46, 38.9], [-4.63, 10.22, 38.28], [-6.69, 12.28, 38.28], [-2.0, 9.22, 37.53], [-7.34, 9.59, 37.49], [-8.27, 11.51, 37.17], [-5.41, 8.65, 37.17], [-3.5, 7.72, 36.85], [-5.02, 11.9, 36.82], [-6.2, 7.09, 36.06], [-4.14, 5.03, 36.06], [-5.09, 9.79, 35.44], [-7.15, 11.85, 35.44], [-4.07, 7.14, 34.68], [-8.25, 8.67, 34.65], [-6.37, 13.41, 34.33], [-3.51, 10.56, 34.33], [-2.58, 8.64, 34.01], [-6.76, 10.17, 33.97], [-5.74, 7.52, 33.22], [-3.68, 5.46, 33.22], [-4.64, 10.23, 32.57], [-6.69, 12.28, 32.57], [-2.03, 9.25, 31.87], [-7.32, 9.6, 31.7], [-8.26, 11.53, 31.45], [-5.39, 8.66, 31.46], [-3.51, 7.74, 31.14], [-5.04, 11.88, 31.03], [-6.25, 7.11, 30.36], [-4.16, 5.05, 30.48], [-5.04, 9.8, 29.68], [-7.14, 11.86, 29.66], [-3.95, 7.18, 28.92], [-8.38, 8.56, 28.78], [-6.44, 13.63, 28.6], [-3.31, 10.5, 28.59], [-2.44, 8.65, 28.35], [-6.88, 9.99, 28.44], [-5.74, 7.81, 27.62], [-3.1, 5.37, 28.01], [0.7, 3.54, 46.47], [-1.96, 6.2, 46.47], [-9.64, 13.0, 45.79], [-2.65, 2.85, 45.99], [-0.69, 7.5, 45.63], [2.0, 4.81, 45.63], [-8.15, 14.49, 45.47], [-1.16, 4.34, 45.48], [-0.1, 1.73, 44.52], [-9.48, 11.11, 44.52], [1.1, 4.51, 43.9], [-1.0, 6.6, 43.89], [-7.68, 14.96, 43.21], [-1.63, 3.87, 43.22], [-2.57, 5.76, 42.86], [0.26, 2.93, 42.85], [-9.23, 13.41, 42.62], [0.68, 6.18, 42.48], [-0.45, 1.38, 41.7], [-9.84, 10.76, 41.7], [0.63, 4.08, 41.12], [-1.44, 6.13, 41.12], [-9.78, 12.85, 40.37], [-2.54, 2.96, 40.33], [-0.65, 7.7, 40.01], [2.2, 4.85, 40.01], [-8.29, 14.35, 39.69], [-1.05, 4.46, 39.66], [-0.03, 1.81, 38.9], [-9.39, 11.17, 38.9], [1.08, 4.51, 38.28], [-0.98, 6.57, 38.28], [-7.71, 14.93, 37.53], [-1.62, 3.88, 37.49], [-2.56, 5.8, 37.17], [0.3, 2.94, 37.17], [-9.21, 13.43, 36.85], [0.69, 6.18, 36.82], [-0.49, 1.38, 36.06], [-9.85, 10.74, 36.06], [0.63, 4.08, 35.44], [-1.44, 6.13, 35.44], [-9.78, 12.85, 34.68], [-2.54, 2.96, 34.65], [-0.65, 7.7, 34.33], [2.2, 4.85, 34.33], [-8.29, 14.35, 34.01], [-1.05, 4.46, 33.97], [-0.03, 1.81, 33.22], [-9.39, 11.17, 33.22], [1.03, 4.51, 32.68], [-1.01, 6.55, 32.67], [-7.67, 14.9, 31.87], [-1.6, 3.91, 31.74], [-2.55, 5.84, 31.52], [0.34, 2.95, 31.53], [-9.18, 13.41, 31.17], [0.66, 6.17, 31.21], [-0.47, 1.35, 30.51], [-9.81, 10.66, 30.37], [0.71, 4.19, 29.92], [-1.33, 6.22, 29.9], [-9.74, 12.98, 28.95], [-2.65, 2.86, 28.99], [-0.58, 7.86, 28.79], [2.36, 4.92, 28.82], [-8.28, 14.49, 28.41], [-1.14, 4.36, 28.63], [-0.12, 2.4, 28.04], [-9.22, 11.24, 27.6]], "relaxed_positions_A": [[-5.71, 7.62, 7.29], [-7.61, 9.52, 8.44], [-7.62, 7.62, 9.75], [-5.71, 9.52, 9.75], [-5.71, 7.62, 11.06], [-7.62, 9.52, 12.12], [-5.71, 7.62, 14.16], [-7.62, 9.52, 15.22], [-7.62, 7.62, 16.55], [-5.71, 9.52, 16.55], [-5.71, 7.62, 17.87], [-7.62, 9.52, 18.93], [-5.71, 7.62, 20.97], [-7.6, 9.54, 22.04], [-7.54, 7.65, 23.34], [-5.67, 9.5, 23.34], [-5.69, 7.65, 24.99], [-7.47, 9.6, 25.71], [-5.71, 11.43, 7.29], [-7.61, 13.33, 8.44], [-7.62, 11.42, 9.75], [-9.52, 9.52, 9.75], [-5.71, 11.43, 11.06], [-7.62, 13.33, 12.12], [-5.71, 11.42, 14.16], [-7.62, 13.33, 15.22], [-7.62, 11.42, 16.55], [-9.52, 9.52, 16.55], [-5.71, 11.42, 17.87], [-7.62, 13.33, 18.93], [-5.71, 11.42, 20.97], [-7.59, 13.31, 22.04], [-7.61, 11.43, 23.35], [-9.47, 9.57, 23.36], [-5.66, 11.44, 24.43], [-7.33, 13.12, 25.89], [-1.9, 3.81, 7.29], [-3.81, 5.71, 8.44], [-3.81, 3.81, 9.75], [-1.91, 5.71, 9.75], [-1.91, 3.81, 11.06], [-3.81, 5.71, 12.12], [-1.9, 3.81, 14.16], [-3.81, 5.71, 15.22], [-3.81, 3.81, 16.55], [-1.9, 5.71, 16.55], [-1.9, 3.81, 17.87], [-3.81, 5.71, 18.93], [-1.9, 3.81, 20.97], [-3.87, 5.75, 22.08], [-0.04, 7.52, 23.28], [-1.86, 5.71, 23.27], [-1.92, 3.8, 24.44], [-3.83, 5.64, 25.4], [-1.9, 7.62, 7.29], [-3.81, 9.52, 8.44], [-3.81, 7.62, 9.75], [-5.71, 5.71, 9.75], [-1.91, 7.62, 11.06], [-3.81, 9.52, 12.12], [-1.9, 7.62, 14.16], [-3.81, 9.52, 15.22], [-3.81, 7.62, 16.55], [-5.71, 5.71, 16.55], [-1.9, 7.62, 17.87], [-3.81, 9.52, 18.93], [-1.9, 7.62, 20.97], [-3.81, 9.54, 22.02], [-3.84, 7.69, 23.38], [-2.0, 9.52, 23.35], [-1.93, 7.61, 24.53], [-3.96, 9.78, 25.91], [-9.52, 11.43, 7.29], [0.0, 1.91, 8.44], [-0.0, 0.0, 9.75], [1.9, 1.91, 9.75], [-9.52, 11.43, 11.06], [0.0, 1.9, 12.12], [-9.52, 11.42, 14.16], [0.0, 1.9, 15.22], [0.0, 0.0, 16.55], [1.9, 1.9, 16.55], [-9.52, 11.42, 17.87], [0.0, 1.9, 18.93], [-9.52, 11.42, 20.97], [0.04, 1.83, 22.1], [-7.62, 15.13, 23.35], [-9.44, 13.27, 23.39], [-9.45, 11.4, 25.07], [-0.1, 1.88, 25.37], [1.91, 3.81, 7.29], [0.0, 5.71, 8.44], [-0.0, 3.81, 9.75], [-1.91, 1.91, 9.75], [1.9, 3.81, 11.06], [0.0, 5.71, 12.12], [1.9, 3.81, 14.16], [0.0, 5.71, 15.22], [0.0, 3.81, 16.55], [-1.9, 1.9, 16.55], [1.9, 3.81, 17.87], [0.0, 5.71, 18.93], [1.9, 3.81, 20.97], [-0.01, 5.7, 21.88], [-0.01, 3.86, 23.27], [1.79, 5.68, 23.27], [1.88, 3.77, 24.5], [-0.13, 5.56, 26.04], [-5.01, 9.26, 46.48], [-7.68, 11.93, 46.48], [-3.93, 7.3, 45.8], [-8.36, 8.58, 46.0], [-6.4, 13.23, 45.64], [-3.71, 10.53, 45.64], [-2.44, 8.79, 45.48], [-6.87, 10.07, 45.49], [-5.81, 7.45, 44.53], [-3.77, 5.41, 44.53], [-4.61, 10.23, 43.91], [-6.71, 12.32, 43.9], [-1.97, 9.26, 43.22], [-7.35, 9.59, 43.23], [-8.28, 11.48, 42.87], [-5.46, 8.65, 42.86], [-3.51, 7.71, 42.63], [-5.03, 11.9, 42.49], [-6.17, 7.1, 41.71], [-4.12, 5.06, 41.71], [-5.09, 9.8, 41.13], [-7.15, 11.86, 41.13], [-4.07, 7.15, 40.38], [-8.25, 8.68, 40.34], [-6.37, 13.43, 40.02], [-3.51, 10.57, 40.02], [-2.58, 8.65, 39.7], [-6.76, 10.18, 39.67], [-5.74, 7.54, 38.91], [-3.68, 5.47, 38.92], [-4.63, 10.23, 38.29], [-6.69, 12.29, 38.29], [-2.0, 9.23, 37.54], [-7.34, 9.6, 37.5], [-8.27, 11.52, 37.18], [-5.41, 8.67, 37.18], [-3.5, 7.73, 36.86], [-5.02, 11.91, 36.83], [-6.2, 7.1, 36.07], [-4.14, 5.04, 36.07], [-5.09, 9.8, 35.45], [-7.15, 11.86, 35.45], [-4.07, 7.15, 34.69], [-8.25, 8.68, 34.66], [-6.37, 13.43, 34.34], [-3.51, 10.57, 34.34], [-2.58, 8.65, 34.02], [-6.76, 10.18, 33.98], [-5.74, 7.54, 33.23], [-3.68, 5.47, 33.23], [-4.64, 10.24, 32.58], [-6.69, 12.29, 32.58], [-2.03, 9.27, 31.87], [-7.32, 9.61, 31.71], [-8.25, 11.53, 31.46], [-5.4, 8.68, 31.47], [-3.51, 7.75, 31.16], [-5.05, 11.89, 31.03], [-6.25, 7.12, 30.38], [-4.16, 5.05, 30.5], [-5.05, 9.81, 29.7], [-7.14, 11.87, 29.68], [-3.97, 7.21, 28.94], [-8.39, 8.56, 28.78], [-6.43, 13.63, 28.6], [-3.31, 10.51, 28.6], [-2.44, 8.66, 28.37], [-6.88, 10.0, 28.42], [-5.76, 7.84, 27.66], [-3.1, 5.39, 28.04], [0.7, 3.55, 46.48], [-1.96, 6.21, 46.48], [-9.64, 13.01, 45.8], [-2.65, 2.87, 46.0], [-0.69, 7.51, 45.64], [2.0, 4.82, 45.64], [-8.15, 14.5, 45.48], [-1.16, 4.36, 45.49], [-0.1, 1.74, 44.53], [-9.49, 11.12, 44.53], [1.1, 4.52, 43.91], [-1.0, 6.61, 43.9], [-7.68, 14.97, 43.22], [-1.63, 3.88, 43.23], [-2.57, 5.77, 42.87], [0.25, 2.94, 42.86], [-9.23, 13.43, 42.63], [0.68, 6.19, 42.49], [-0.46, 1.39, 41.71], [-9.84, 10.77, 41.71], [0.63, 4.09, 41.13], [-1.44, 6.15, 41.13], [-9.78, 12.86, 40.38], [-2.54, 2.97, 40.34], [-0.66, 7.71, 40.02], [2.2, 4.86, 40.02], [-8.29, 14.36, 39.7], [-1.05, 4.47, 39.67], [-0.03, 1.82, 38.91], [-9.39, 11.19, 38.92], [1.08, 4.52, 38.29], [-0.98, 6.58, 38.29], [-7.71, 14.94, 37.54], [-1.62, 3.89, 37.5], [-2.56, 5.81, 37.18], [0.3, 2.95, 37.18], [-9.21, 13.44, 36.86], [0.69, 6.2, 36.83], [-0.49, 1.39, 36.07], [-9.85, 10.75, 36.07], [0.63, 4.09, 35.45], [-1.44, 6.15, 35.45], [-9.78, 12.86, 34.69], [-2.54, 2.97, 34.66], [-0.66, 7.71, 34.34], [2.2, 4.86, 34.34], [-8.29, 14.36, 34.02], [-1.05, 4.47, 33.98], [-0.03, 1.82, 33.23], [-9.39, 11.19, 33.23], [1.03, 4.52, 32.69], [-1.01, 6.56, 32.68], [-7.66, 14.91, 31.88], [-1.6, 3.92, 31.75], [-2.55, 5.85, 31.53], [0.34, 2.96, 31.54], [-9.18, 13.42, 31.18], [0.66, 6.18, 31.22], [-0.46, 1.36, 30.52], [-9.81, 10.67, 30.38], [0.72, 4.21, 29.93], [-1.32, 6.23, 29.92], [-9.73, 12.97, 28.96], [-2.65, 2.87, 29.0], [-0.58, 7.87, 28.8], [2.36, 4.94, 28.82], [-8.29, 14.5, 28.43], [-1.14, 4.37, 28.63], [-0.11, 2.41, 28.06], [-9.2, 11.23, 27.63]], "largest_force_eV_per_A": 0.038}, "run_times": ["structure search with the learned potential PET-MAD and D3 (248 atoms): 578 s on 16 vCPUs (AMD EPYC).", "r²SCAN+rVV10 potentials and edges of a bulk crystal in our DFT code, 2 runs (6 to 20 atoms): 4 to 13 s each on 16 vCPUs (AMD EPYC).", "HSE06 band edges of a bulk crystal in our DFT code (6 atoms): 6 s on 16 vCPUs (AMD EPYC).", "HSE06 band edges of a bulk crystal in our DFT code (20 atoms): 14 s on 60 vCPUs (AMD EPYC).", "r²SCAN+rVV10 relaxation of a slab in our DFT code, 3 runs (108 to 248 atoms): 102 to 1,619 s each on 16 vCPUs (Intel Xeon).", "r²SCAN+rVV10 single point of a slab in our DFT code, 3 runs (108 to 248 atoms): 72 to 399 s each on 16 vCPUs (Intel Xeon)."]}